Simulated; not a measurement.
{"property": "local vibrational modes of a defect", "host": "monoclinic HfO₂", "formula": "HfO2", "defect": "C on a site of O paired with Y on a site of Hf", "symbol": "C_O–Y_Hf", "charge": "+3", "space_group_of_the_host": "P2_1/c", "series": ["Local modes of C on a site of O paired with another defect, in monoclinic HfO₂", "Local modes of C_O–Y_Hf in monoclinic HfO₂, by charge", "Local modes of C_O–Y_Hf(+3) across hosts"], "method": "Every value is calculated by DFT, and not measured, in the plane-wave PAW program VASP 6.6.1, and is in the meta-GGA r²SCAN unless it's under another method's name. The cell has 96 sites, on the lattice of r²SCAN in our DFT code, with one mean-value k-point, a cutoff of 500 eV and the PAW files C_GW_new, Hf_sv_GW, O_GW_new and Y_sv. Its charge has a uniform background, and its forces no correction for that. Each run began with a rough one in PBEsol, from neutral atoms, whose mismatch in charge can set off a BRMIX warning there. The form and spin that it starts from were the lowest at this charge in HSE06, in a search of many sites, shapes and spins in our DFT code, on an earlier build, in which this charge is stable for some Fermi levels. That leaves out states whose carrier spreads into the host's bands. Such a search misses a lower form in about 4% of cases. r²SCAN relaxed that start, and moved the light atom (C#1) by ±0.02 Å along three axes. The other force constants began as the perfect supercell's in r²SCAN, with guessed springs for new bonds. Those that a local mode needs were then calculated, by further moves along it, until at least 95% of it lay along calculated moves. That analysis is by our own code. To compare methods, the screened hybrid HSE06 and the GGAs PBEsol and RPBE were each set to relax the defect in that cell, and to move it there along the highest of those modes, up to three (only the highest of a degenerate set), allowing for a small change in their shape. All keep that one lattice. Each method's own would change its values. There is no dispersion term, spin–orbit coupling, temperature or zero-point expansion of the lattice.", "lab_check": "For modes of heavier atoms, r²SCAN passed a check against 45 measured lines in semiconductors, with none in an oxide. It found no mode for one. Its harmonic values of the rest were 2.0% off on average and 9% at worst, and its changes between defects in one host were 8% off, with the right sign in 269 of the 270 that were over 3%. HSE06 was about 2% off, and PBEsol and RPBE 3 to 4% too low. Over both H and heavier atoms, 45 isotope shifts were 4.6% off. Most of the measured lines were read in abstracts, reviews and tables, and no mode in a gap of the host's bands was among them.", "known_error": "In 95 defects in oxides, nitrides and other crystals with wide gaps, a cell of about twice this size changed local modes by 0.5% on average and 2.6% at most, but for one that relaxed otherwise. A 2×2×2 k-mesh changed those of about 120 defects by 0.2% on average and 3% at most. Harder PAW files at 950 eV changed 115 defects' modes by 0.5% on average and 7% at most. Moving every atom changed three defects' by at most 0.2%. A mode near a band's edge can count as local in one cell and not in another, and one can be missed if it's weakly localised, above all in a gap, or if it lies mostly on a displaced neighbour. Under 1,000 cm⁻¹ HSE06's values, which come from its forces, are now and then rough. ", "definitions": "A local mode here lies outside the perfect crystal's phonon bands (over 1% above their top, or in a gap and 2.5% clear of them), and has at least 30% of its kinetic energy on the light atoms and their neighbours. The defect's other atoms may have modes of their own, which are given apart, and only where they were calculated and lie over 2% above the bands. The point group is that of the atoms within about 3 Å of the defect, to 0.05 Å. Modes that it makes degenerate are given as one, at their mean, since the cell's shape and its k-points can split them, and can lower the point group too. Wavenumbers are harmonic unless they're called anharmonic, and are for each element's commonest isotope. Whether a mode shows in infrared absorption or Raman scattering isn't calculated. A light atom's force constants and own wavenumbers are with every other atom held, along its three principal axes, and aren't lines of a spectrum. Its quartiles are those of the wavenumbers among which its kinetic energy along that axis is shared once all atoms move. Inside the host's bands these are rough, since they rest mostly on the perfect crystal's force constants, and are no sharp lines. A small v is a vacancy.", "structure_in_r²SCAN": {"shape": "One C lies between the sites, with 2 O at 1.29 Å, 1 Hf at 2.27 Å and 1 Y at 2.69 Å. One Y lies on a 7-fold site of Hf, with 6 O at 2.15 to 2.35 Å and 1 C at 2.69 Å. A 3-fold site of O is empty, 1.32 Å from the C and 2.20 Å from the Y. Those two atoms are 2.69 Å apart. Of the host's other atoms, these have drawn apart: Hf–O from 2.14 to 3.07 Å.", "point_group": "C1", "atoms_Å": {"C#1": "0.000 0.000 0.000", "O#2": "0.212 0.047 -1.267", "O#3": "0.444 -0.955 0.752", "Hf#4": "-1.864 -0.322 1.256", "Y#5": "-1.106 1.986 -1.433"}, "largest_force_left_eV/Å": 0.008}, "electrons_in_r²SCAN": {"net_spin_μB": 0, "least_gap_within_one_spin_at_the_k_point_eV": 2.87, "energies_of_other_net_spins_above_it_unrelaxed_eV": {"2 μB": 2.26}}, "top_of_the_host's_phonon_bands_in_r²SCAN": "820 cm⁻¹, from the force constants of a perfect cell of 144 sites. Those lack the long-range field of the longest longitudinal optical waves, which may lie higher, or in a gap. Without that field a gap among the optical bands can also close, and a mode in it then isn't listed.", "local_modes": [{"r²SCAN_wavenumber_cm⁻¹": 1372, "degeneracy": 1, "lies": "67% above the host's phonon bands", "motion": "It mainly stretches O#2–C#1.", "shares_of_its_kinetic_energy": {"C#1": 0.68, "O#2": 0.27, "O#3": 0.04}, "moves_for_a_longest_of_1": {"C#1": "-0.12 -0.20 0.97", "O#2": "0.12 -0.02 -0.53", "O#3": "-0.08 0.15 -0.14"}, "changes_of_bonds_with_those_moves": {"C#1–O#2": 1.53, "C#1–O#3": -0.89, "C#1–Hf#4": -0.67, "C#1–Y#5": 0.62}, "isotopes_in_r²SCAN": [{"change": "¹³C in place of ¹²C at C#1", "wavenumber_cm⁻¹": 1336, "shift_cm⁻¹": -36.3}, {"change": "¹⁸O in place of ¹⁶O at O#2", "wavenumber_cm⁻¹": 1354, "shift_cm⁻¹": -18.9}], "by_method_cm⁻¹": {"r²SCAN": 1372, "HSE06": 1449, "PBEsol": 1382, "RPBE": 1336}, "methods'_range_as_%_of_their_mean": 8.2}, {"r²SCAN_wavenumber_cm⁻¹": 1289, "degeneracy": 1, "lies": "57% above the host's phonon bands", "shares_of_its_kinetic_energy": {"C#1": 0.55, "O#3": 0.36, "O#2": 0.09}, "moves_for_a_longest_of_1": {"C#1": "-0.60 0.80 0.04", "O#2": "0.13 -0.07 -0.32", "O#3": "0.30 -0.55 0.30"}, "changes_of_bonds_with_those_moves": {"C#1–O#2": 0.44, "C#1–O#3": 1.46, "C#1–Hf#4": -0.41, "C#1–Y#5": -0.83}, "isotopes_in_r²SCAN": [{"change": "¹³C in place of ¹²C at C#1", "wavenumber_cm⁻¹": 1262, "shift_cm⁻¹": -27.4}, {"change": "¹⁸O in place of ¹⁶O at O#3", "wavenumber_cm⁻¹": 1263, "shift_cm⁻¹": -26.3}], "by_method_cm⁻¹": {"r²SCAN": 1289, "HSE06": 1350, "PBEsol": 1266, "RPBE": 1251}, "methods'_range_as_%_of_their_mean": 7.7}], "light_atoms_in_r²SCAN": [{"atom": "C#1", "neighbours_Å": {"O#2": 1.286, "O#3": 1.294, "Hf#4": 2.271, "Y#5": 2.688}, "principal_axes": [{"axis": "-0.10 -0.24 0.97", "force_constant_eV/Å²": 58.2, "own_wavenumber_cm⁻¹": 1148, "quartiles_cm⁻¹": [350, 1370, 1370]}, {"axis": "-0.64 0.75 0.12", "force_constant_eV/Å²": 45.7, "own_wavenumber_cm⁻¹": 1018, "quartiles_cm⁻¹": [530, 1290, 1290]}, {"axis": "0.76 0.61 0.23", "force_constant_eV/Å²": 4.81, "own_wavenumber_cm⁻¹": 330, "quartiles_cm⁻¹": [200, 270, 420]}]}], "bonds_by_method_Å": {"mean from C#1 to O#2 and O#3": {"r²SCAN": 1.29, "HSE06": 1.279, "PBEsol": 1.293, "RPBE": 1.3}}, "host_crystal": {"primitive_cell_Å": ["5.1136 0.0000 -0.0068", "0.0000 5.1816 0.0000", "-0.8647 0.0000 5.2237"], "supercell_matrices": {"96 sites": [[0, 0, -2], [2, 0, 1], [-1, -2, 0]]}}, "run_times": ["r²SCAN relaxation, force constants and local modes, in VASP, in the small cell (96 atoms): 4,484 s on 16 vCPUs (AMD EPYC).", "HSE06 relaxation and displacements, in VASP, in the small cell (96 atoms): 6,196 s on 32 vCPUs (Intel Xeon).", "PBEsol relaxation and displacements, in VASP, in the small cell (96 atoms): 1,297 s on 16 vCPUs (AMD EPYC).", "RPBE relaxation and displacements, in VASP, in the small cell (96 atoms): 1,851 s on 16 vCPUs (AMD EPYC).", "r²SCAN single point at another spin, in VASP, in the small cell (96 atoms): 219 s on 32 vCPUs (Intel Xeon)."]}